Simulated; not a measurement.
{"property": "energy of slip along a plane", "host": "AlAs", "host_structure": "zinc-blende", "slip": "slip by 1/2[1 -1 0] on (1 1 0)", "series": ["The slip by 1/2[1 -1 0] on (1 1 0) in zinc-blende crystals", "Slip in zinc-blende AlAs"], "definition": "It's the generalised stacking-fault energy: the excess over the perfect crystal, for each unit of area, as the crystal above a plane slips on that below. Its highest value is the unstable fault energy, and isn't a dislocation's Peierls barrier. On the straight path the atoms and the cell relax only along the normal. Its second half mirrors its first. On the free path they also relax sideways, at right angles to the vector. No atom relaxes along the vector, and the plane keeps its smallest cell, so a lower route may exist.", "method": "r²SCAN, with plane waves and PAW, in a leaning periodic cell of 22 atoms with no vacuum, and one slip plane in its 22 Å. The learned potential PET-MAD mapped 165 shifts, up to 1.4 Å to either side of the straight path. Its lowest route gave the free path's starts. The plane waves faded out smoothly about a cutoff of 390 eV, with Gaussian smearing of 0.05 eV, and energies are taken to zero width. It was relaxed on 7×5×1 (generalised) k-points, and its energy is on 12×8×1. The DFT code's search for lower electronic states ran on each final structure, and included magnetic ones. HSE06, PBEsol and LDA repeated the highest points as single points on r²SCAN's structures, at 300, 300 and 300 eV. The structures were scaled by 0.999 for PBEsol and 0.991 for LDA, which brings the pure host to that functional's own volume. HSE06 took the coarser mesh, and its energies add r²SCAN's change from that to the finer one. There is no spin–orbit coupling, and no vibration or temperature. Neighbours are listed out to 3.00 Å, or to 1.22 times the nearest one's distance if that is more.", "known_errors": "The energy of slip hasn't been checked against measurements. Cells half as long again moved six curves' tops by 0.3% on average. A search on a wider grid, with about four times the points, found no lower unbroken path for any of 20 curves drawn at random.", "geometry_r2SCAN": {"vector_in_the_printed_cells_ang": [4.016, 0.0, 0.0], "its_length_ang": 4.016, "gap_between_the_atomic_planes_ang": 2.008}, "straight_path": {"highest_energy_mJ_per_m2": {"r2SCAN": 1618, "HSE06": 1598, "PBEsol": 1350, "LDA": 1399}, "agreement": "The methods agree on the sign. They span 268, or 18% of their mean size.", "its_share_of_the_vector": 0.5, "steepest_slope_r2SCAN_GPa": 13.43, "curve_r2SCAN": {"share_of_the_vector": [0.071, 0.143, 0.214, 0.286, 0.357, 0.429, 0.5], "energy_mJ_per_m2": [45.0, 186, 423, 748, 1127, 1468, 1618], "restoring_stress_GPa": [3.27, 6.59, 9.88, 12.6, 13.29, 9.56, 0.0], "expansion_along_the_normal_ang": [-0.01, -0.04, -0.09, -0.15, -0.2, -0.22, -0.19], "gap_on_the_mesh_eV": [1.83, 1.82, 1.7, 1.52, 1.12, 0.59, 0.35], "shortest_distance_across_the_plane_ang": ["As–Al 2.47", "Al–As 2.49", "Al–As 2.52", "As–Al 2.59", "Al–As 2.70", "As–Al 2.87", "Al–As 3.08"]}, "at_the_highest_point_r2SCAN": {"on_the_coarser_mesh_mJ_per_m2": 1615, "nearest_inequivalent_atoms": [{"element": "As", "height_ang": -4.93, "neighbours_ang": "3 Al at 2.458, 1 Al at 2.467", "bader_charge_e": -2.11}, {"element": "As", "height_ang": -2.91, "neighbours_ang": "1 Al at 2.441, 3 Al at 2.460", "bader_charge_e": -2.09}, {"element": "As", "height_ang": -0.92, "neighbours_ang": "1 Al at 2.446, 2 Al at 2.459", "bader_charge_e": -1.97}, {"element": "Al", "height_ang": 0.92, "neighbours_ang": "1 As at 2.441, 2 As at 2.459", "bader_charge_e": 1.96}, {"element": "Al", "height_ang": 2.91, "neighbours_ang": "1 As at 2.446, 2 As at 2.459, 1 As at 2.467", "bader_charge_e": 2.09}, {"element": "Al", "height_ang": 4.92, "neighbours_ang": "3 As at 2.458, 1 As at 2.463", "bader_charge_e": 2.1}], "cell_ang": [[4.016, 0.0, 0.0], [0.0, 5.679, 0.0], [0.0, -2.839, 21.896]], "atoms_ang": ["Al 2.008 2.839 1.108", "As 0.000 4.259 1.105", "Al 0.000 0.000 3.113", "As 2.008 1.420 3.119", "Al 2.008 2.839 5.124", "As 0.000 4.259 5.116", "Al 0.000 0.000 7.134", "As 2.008 1.420 7.136", "Al 2.008 2.839 9.121", "As 0.000 4.259 9.126", "Al 2.008 0.000 10.974", "As 0.000 1.420 10.969", "Al 0.000 2.839 12.961", "As 2.008 -1.420 12.959", "Al 2.008 0.000 14.971", "As 0.000 1.420 14.979", "Al 0.000 2.839 16.981", "As 2.008 -1.420 16.976", "Al 2.008 0.000 18.987", "As 0.000 1.420 18.990", "Al 0.000 2.839 20.996", "As 2.008 -1.420 20.996"]}}, "free_path": {"highest_energy_mJ_per_m2": {"r2SCAN": 1562, "HSE06": 1544, "PBEsol": 1221, "LDA": 1269}, "agreement": "The methods agree on the sign. They span 341, or 24% of their mean size.", "its_share_of_the_vector": 0.5, "curve_r2SCAN": {"share_of_the_vector": [0.071, 0.143, 0.214, 0.286, 0.357, 0.429, 0.5, 0.571, 0.643, 0.714, 0.786, 0.857, 0.929], "energy_mJ_per_m2": [44.9, 185, 416, 729, 1088, 1408, 1562, 1408, 1088, 729, 416, 185, 44.9], "restoring_stress_GPa": [3.26, 6.49, 9.58, 12.02, 12.48, 9.15, 0.0, -9.15, -12.48, -12.02, -9.58, -6.49, -3.26], "expansion_along_the_normal_ang": [-0.01, -0.03, -0.07, -0.12, -0.19, -0.26, -0.32, -0.26, -0.19, -0.12, -0.07, -0.03, -0.01], "move_to_the_side_ang": [-0.01, -0.01, -0.01, -0.01, -0.01, 0.0, -0.01, 0.0, -0.01, -0.01, -0.01, -0.01, -0.01], "gap_on_the_mesh_eV": [1.83, 1.81, 1.71, 1.52, 1.09, 0.4, 0.0, 0.4, 1.09, 1.52, 1.71, 1.81, 1.83], "shortest_distance_across_the_plane_ang": ["As–Al 2.46", "As–Al 2.48", "As–Al 2.51", "As–Al 2.56", "As–Al 2.63", "Al–As 2.71", "Al–As 2.83", "Al–As 2.71", "As–Al 2.63", "As–Al 2.56", "As–Al 2.51", "As–Al 2.48", "As–Al 2.46"]}, "at_the_highest_point_r2SCAN": {"on_the_coarser_mesh_mJ_per_m2": 1562, "nearest_inequivalent_atoms": [{"element": "Al", "height_ang": -2.8, "neighbours_ang": "1 As at 2.442, 3 As at 2.453", "bader_charge_e": 2.1}, {"element": "As", "height_ang": -2.78, "neighbours_ang": "2 Al at 2.453, 1 Al at 2.458, 1 Al at 2.468", "bader_charge_e": -2.08}, {"element": "As", "height_ang": -0.8, "neighbours_ang": "1 Al at 2.442, 2 Al at 2.597, 2 Al at 2.833", "bader_charge_e": -1.94}, {"element": "Al", "height_ang": -0.65, "neighbours_ang": "1 As at 2.458, 2 As at 2.597, 2 As at 2.832", "bader_charge_e": 1.92}, {"element": "Al", "height_ang": 0.8, "neighbours_ang": "1 As at 2.459, 2 As at 2.597, 2 As at 2.833", "bader_charge_e": 1.92}, {"element": "As", "height_ang": 0.94, "neighbours_ang": "1 Al at 2.441, 2 Al at 2.597, 2 Al at 2.832", "bader_charge_e": -1.94}], "cell_ang": [[4.016, 0.0, 0.0], [0.0, 5.679, 0.0], [0.0, -2.846, 21.769]], "atoms_ang": ["Al 2.008 2.862 1.182", "As 0.000 4.281 1.174", "Al 0.000 0.023 3.177", "As 2.008 1.442 3.195", "Al 2.008 2.871 5.203", "As 0.000 4.279 5.176", "Al 0.000 0.010 7.182", "As 2.008 1.418 7.199", "Al 2.008 2.647 9.328", "As 0.000 4.287 9.182", "Al 2.008 -0.193 10.781", "As 0.000 1.448 10.926", "Al 0.000 2.847 12.926", "As 2.008 -1.423 12.910", "Al 2.008 0.029 14.905", "As 0.000 1.437 14.932", "Al 0.000 2.859 16.931", "As 2.008 -1.401 16.914", "Al 2.008 0.018 18.927", "As 0.000 1.437 18.935", "Al 0.000 2.857 20.939", "As 2.008 -1.402 20.939"]}}, "perfect_crystal_r2SCAN": {"space_group": "F-43m (216)", "unstrained_cell_to_which_the_indices_refer": {"a_ang": 5.679, "b_ang": 5.679, "c_ang": 5.679, "alpha": 90.0, "beta": 90.0, "gamma": 90.0}, "bulk_modulus_at_fixed_shape_and_sites_GPa": 76, "unstrained_gap_eV": 1.81, "atoms": [{"element": "Al", "neighbours_ang": "4 As at 2.459", "bader_charge_e": 2.11}, {"element": "As", "neighbours_ang": "4 Al at 2.459", "bader_charge_e": -2.11}]}, "run_times": ["r²SCAN relaxation of the perfect crystal, in the DFT code (2 atoms): 7 s on 8 vCPUs (AMD EPYC).", "a search of paths of slip on the learned potential PET-MAD (12 atoms): 38 s on 16 vCPUs (AMD EPYC).", "r²SCAN single points of the perfect crystal, in the DFT code (22 atoms): 103 s on 8 vCPUs (AMD EPYC).", "r²SCAN relaxations and single points along a slip, in the DFT code, 3 runs (22 atoms): 223 to 3,690 s each on 16 vCPUs (Intel Xeon).", "HSE06 single points on r²SCAN's structures, in the DFT code (22 atoms): 305 s on 16 vCPUs (Intel Xeon 6975P-C).", "PBEsol search for the perfect crystal's volume, in the DFT code (2 atoms): 4 s on 8 vCPUs (AMD EPYC).", "PBEsol single points on r²SCAN's structures, in the DFT code (22 atoms): 190 s on 16 vCPUs (Intel Xeon).", "LDA search for the perfect crystal's volume, in the DFT code (2 atoms): 10 s on 8 vCPUs (Intel Xeon).", "LDA single points on r²SCAN's structures, in the DFT code (22 atoms): 107 s on 16 vCPUs (Intel Xeon)."]}